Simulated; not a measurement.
{"property": "segregation of a dopant, solute or vacancy to a planar fault", "host": "Ge", "host_structure": "hexagonal-diamond", "fault": "I3 (T2) stacking fault on (0 0 0 1)", "guest": "Sn on a site of Ge, neutral", "series": ["Guests on sites of Ge at the I3 (T2) stacking fault on (0 0 0 1) in hexagonal-diamond Ge"], "definition": "A segregation energy is that of the cell with the guest at a site, less that with it at the reference, 11.9 Å from the fault's middle. A negative one means that the fault binds the guest. The record is for this charge alone, which needn't be the stable one.", "method": "r²SCAN in VASP 6.6.1, with plane waves and PAW, in a fixed periodic cell of 192 sites, in which the faults lie 26 Å apart and the guest 13.9 Å from its images. The learned potential PET-MAD, which knows no charge, relaxed 24 starts, with the guest or its neighbours pushed off each site. r²SCAN relaxed every atom, from each ideal site, shaken and without symmetry. It took the PAW files Ge and Sn_d, and our own optimiser moved the atoms. Any Bader charges are critic2's, on VASP's grid, and any moments are within the PAW spheres. The plane waves had a cutoff of 350 eV, with Gaussian smearing of 0.01 eV, and energies are taken to zero width. The k-mesh was 2×2×1, shifted off Γ. Each final structure was run with and without spin, unless it had closed shells and a gap of over 0.4 eV, and the lower state kept. HSE06 and PBEsol repeated the main sites as single points on r²SCAN's structures, at 350 and 350 eV. The structures were scaled by 1.004 for PBEsol, which brings the pure host to that functional's own volume. HSE06 began from r²SCAN's spin, at the one k-point (¼, ¼, ¼) and with a coarser grid for the orbitals, and its energies add r²SCAN's change from those to its own mesh and grid. There is no spin–orbit coupling, and no vibration or temperature. Neighbours are listed out to 2.99 Å, or to 1.22 times the nearest one's distance if that is more. The clean fault's and the perfect crystal's values are from smaller cells, with their own meshes and cutoffs.", "known_errors": "No segregation energy has been checked against a measurement. Wider or longer cells moved ten guests' energies by 0.003 eV (3%) on average, and at most by 0.019. A search with about three times the starts, and harder shakes, changed one of 32 cases drawn at random by over 0.01 eV: an interstitial H, by 0.08. None of those guests had a lone pair. Any checks and tests that are quoted were made in another program, our DFT code, on like cells. On 33 cases in semiconductors, the two programs' segregation energies differed on average by 0.005 eV (2%) in r²SCAN and 0.004 (2%) in HSE06, and at most by 0.04 of 1.5 eV.", "segregation_energy_on_the_site_nearest_the_fault's_middle_eV": {"r2SCAN": 0.01, "HSE06": 0.01, "PBEsol": 0.009}, "sites": [{"height_ang": -1.24, "segregation_energy_eV": {"r2SCAN": 0.01, "HSE06": 0.01, "PBEsol": 0.009}, "r2SCAN": {"without_the_guest": {"stacking": "hexagonal", "neighbours_ang": "3 Ge at 2.453, 1 Ge at 2.477"}, "neighbours_ang": "3 Ge at 2.586, 1 Ge at 2.606", "move_off_the_site_ang": 0.01, "bader_charge_e": 0.3, "gap_on_a_mesh_that_misses_the_band_edges_eV": 0.72}}, {"height_ang": -2.07, "segregation_energy_eV": {"r2SCAN": 0.028, "HSE06": 0.026, "PBEsol": 0.023}, "r2SCAN": {"without_the_guest": {"stacking": "cubic", "neighbours_ang": "4 Ge at 2.453"}, "neighbours_ang": "4 Ge at 2.586", "move_off_the_site_ang": 0.0, "bader_charge_e": 0.3, "gap_on_a_mesh_that_misses_the_band_edges_eV": 0.73}}, {"height_ang": -4.52, "segregation_energy_eV": {"r2SCAN": 0.03}, "r2SCAN": {"without_the_guest": {"stacking": "cubic", "neighbours_ang": "4 Ge at 2.453"}, "neighbours_ang": "4 Ge at 2.586", "move_off_the_site_ang": 0.0, "bader_charge_e": 0.3, "gap_on_a_mesh_that_misses_the_band_edges_eV": 0.71}}, {"height_ang": -5.35, "segregation_energy_eV": {"r2SCAN": 0.012}, "r2SCAN": {"without_the_guest": {"stacking": "hexagonal", "neighbours_ang": "3 Ge at 2.453, 1 Ge at 2.474"}, "neighbours_ang": "3 Ge at 2.585, 1 Ge at 2.602", "move_off_the_site_ang": 0.0, "bader_charge_e": 0.3, "gap_on_a_mesh_that_misses_the_band_edges_eV": 0.72}}, {"height_ang": -11.12, "segregation_energy_eV": {"r2SCAN": -0.001}, "r2SCAN": {"without_the_guest": {"stacking": "hexagonal", "neighbours_ang": "3 Ge at 2.454, 1 Ge at 2.472"}, "neighbours_ang": "3 Ge at 2.589, 1 Ge at 2.599", "move_off_the_site_ang": 0.0, "bader_charge_e": 0.3, "gap_on_a_mesh_that_misses_the_band_edges_eV": 0.7}}, {"height_ang": 11.95, "role": "the reference", "stands_at_eV": 0.0, "r2SCAN": {"without_the_guest": {"stacking": "hexagonal", "neighbours_ang": "3 Ge at 2.454, 1 Ge at 2.472"}, "neighbours_ang": "3 Ge at 2.589, 1 Ge at 2.599", "move_off_the_site_ang": 0.01, "bader_charge_e": 0.3, "gap_on_a_mesh_that_misses_the_band_edges_eV": 0.7}}], "change_in_the_fault's_energy_for_each_percent_of_those_sites_mJ_per_m2": {"about": "It's an estimate for dilute guests spread at random, with no segregation. One part sums the energies on the 8 atomic planes of Ge nearest the fault, and is uncertain by about 0.5, from the reference alone. The other is from the fault's own stress, as each per cent changes the lattice by +0.157%, taken as alike along all axes.", "r2SCAN": 0.4, "its_parts": {"from_the_sites": 1.9}}, "relaxation_volume_at_the_reference_from_the_cell's_pressure_r2SCAN_ang3": 10.8, "clean_fault_r2SCAN": {"energy_mJ_per_m2": -93.2, "expansion_along_the_normal_ang": -0.052, "volume_for_each_site_ang3": 22.84}, "perfect_crystal_r2SCAN": {"space_group": "P6_3/mmc (194)", "unstrained_cell_to_which_the_indices_refer": {"a_ang": 4.0, "b_ang": 4.0, "c_ang": 6.608, "alpha": 90.0, "beta": 90.0, "gamma": 120.0}, "bulk_modulus_at_fixed_shape_and_sites_GPa": 74, "unstrained_gap_on_its_own_denser_mesh_eV": 0.1}, "structures_r2SCAN": {"about": "The atoms are those nearest the guest, in Å from it, with z along the fault's normal.", "cell_ang": [[11.999, -6.927, 0.0], [0.0, 13.855, 0.0], [0.0, 0.0, 26.379]], "at_a_height_of_-1.24_ang": ["Sn 0.000 0.000 0.000", "Ge -2.105 -1.216 -0.879", "Ge 0.000 2.432 -0.879", "Ge 2.106 -1.216 -0.879", "Ge 0.001 0.000 2.606", "Ge 2.012 3.497 -0.011", "Ge 4.035 -0.007 -0.011", "Ge -4.035 -0.006 -0.011", "Ge -2.013 3.497 -0.011", "Ge -2.023 -3.492 -0.011", "Ge 2.022 -3.492 -0.011", "Ge -0.002 2.332 -3.317", "Ge 2.019 -1.167 -3.317", "Ge -2.022 -1.167 -3.317", "Ge -2.015 -1.164 3.331", "Ge 0.001 2.328 3.331", "Ge 2.017 -1.165 3.331"], "at_the_reference": ["Sn 0.000 0.000 0.000", "Ge 2.107 1.217 -0.882", "Ge -0.001 -2.434 -0.882", "Ge -2.108 1.217 -0.881", "Ge 0.001 0.001 2.599", "Ge 2.013 -3.497 -0.008", "Ge 2.024 3.493 -0.008", "Ge 4.036 0.007 -0.008", "Ge -2.013 -3.498 -0.008", "Ge -4.036 0.007 -0.008", "Ge -2.023 3.492 -0.008", "Ge 2.015 1.164 3.331", "Ge 0.000 -2.328 3.331", "Ge -2.016 1.164 3.331", "Ge 2.019 1.166 -3.337", "Ge -0.001 -2.333 -3.337", "Ge -2.021 1.166 -3.337", "Ge 0.000 0.000 -4.122"]}, "run_times": ["r²SCAN relaxation of the perfect crystal, in VASP (4 atoms): 275 s on 16 vCPUs (AMD EPYC).", "r²SCAN relaxation of a fault, with single points of it and of the perfect crystal, in VASP (16 atoms): 257 s on 32 vCPUs (AMD EPYC).", "a search of a guest's sites and forms on the learned potential PET-MAD (192 atoms): 70 s on 16 vCPUs (Intel Xeon).", "r²SCAN runs of the wide cell without a guest, in VASP, 2 runs (192 atoms): 589 to 2,757 s each on 32 vCPUs (AMD EPYC).", "r²SCAN relaxation and single point of a guest at one site, in VASP, 6 runs (192 atoms): 1,012 to 1,709 s each on 32 vCPUs (AMD EPYC, Intel Xeon).", "HSE06 single points on r²SCAN's structures, in VASP, 3 runs (192 atoms): 2,195 to 2,718 s each on 32 vCPUs (AMD EPYC, Intel Xeon).", "PBEsol search for the perfect crystal's volume, in VASP (4 atoms): 21 s on 16 vCPUs (AMD EPYC).", "PBEsol single points on r²SCAN's structures, in VASP, 3 runs (192 atoms): 251 to 1,103 s each on 32 vCPUs (AMD EPYC, Intel Xeon)."]}